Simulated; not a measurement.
{"formula": "La2Mo3O12", "space_group": "P-42_1m", "property": "infrared spectrum", "method": {"name": "r²SCAN, from the harmonic vibrations at Γ and the Born charges", "program": "dft", "known_error": "In our tests of r²SCAN on 200 measured infrared and Raman lines of 41 crystals, half of the frequencies were within 1.6% and nine in ten within 7%, soft ones worst, but no intensity was compared with a measurement."}, "notes": ["By symmetry, the optical modes are 14A1 + 11B1, seen in Raman spectra alone; 14B2 + 25E, seen in both Raman and infrared spectra; and 10A2, seen in neither.", "Only a few kinds of bond are examined in naming a mode's motion, so it may also stretch others.", "The lines are at their harmonic, transverse frequencies. Stability away from Γ wasn't calculated. Intensities are areas, averaged over directions and for a mole of the formula as it's written. A relative one has the largest as 100, and is null where symmetry forbids the line. Brackets give the direction of the field that is absorbed. Only the main shares of the kinetic energy are given.", "The remaining notes are on the crystal's structure and ground state.", "In a wide-gap oxide of Ti, V, Nb, Ta, Mo or W, the gap in r²SCAN is typically 0 to 15% below the measured edge of absorption, by our tests."], "caution": "Some of these results are doubtful; see the notes after them.", "values": {"infrared_active_lines": 39, "strongest_line_cm-1": 833, "its_intensity_km_per_mol": 4150, "total_intensity_km_per_mol": 15416, "highest_polar_longitudinal_frequency_cm-1": 987, "lines": [{"frequency_cm-1": 35, "symmetry": "E (⊥ c)", "relative_intensity": 0, "raman_active": true, "kinetic_energy": "O 70%, La 15%, Mo 15%", "motion": "turns MoO₄ groups"}, {"frequency_cm-1": 43, "symmetry": "A2", "relative_intensity": null, "raman_active": false, "kinetic_energy": "O 89%", "motion": "turns MoO₄ groups"}, {"frequency_cm-1": 43, "symmetry": "E (⊥ c)", "relative_intensity": 0, "raman_active": true, "kinetic_energy": "La 42%, Mo 31%, O 27%"}, {"frequency_cm-1": 43, "symmetry": "B1", "relative_intensity": null, "raman_active": true, "kinetic_energy": "La 51%, Mo 25%, O 24%"}, {"frequency_cm-1": 63, "symmetry": "A2", "relative_intensity": null, "raman_active": false, "kinetic_energy": "O 59%, La 37%", "motion": "turns MoO₄ groups"}, {"frequency_cm-1": 79, "symmetry": "B1", "relative_intensity": null, "raman_active": true, "kinetic_energy": "O 69%, Mo 31%", "motion": "shifts MoO₄ groups"}, {"frequency_cm-1": 79, "symmetry": "E (⊥ c)", "relative_intensity": 0, "raman_active": true, "kinetic_energy": "O 50%, Mo 46%", "motion": "shifts MoO₄ groups"}, {"frequency_cm-1": 81, "symmetry": "B2 (∥ c)", "relative_intensity": 0, "raman_active": true, "kinetic_energy": "O 67%, Mo 27%"}, {"frequency_cm-1": 83, "symmetry": "E (⊥ c)", "relative_intensity": 0, "raman_active": true, "kinetic_energy": "O 40%, Mo 38%, La 23%", "motion": "shifts MoO₄ groups"}, {"frequency_cm-1": 86, "symmetry": "A2", "relative_intensity": null, "raman_active": false, "kinetic_energy": "O 60%, Mo 40%", "motion": "shifts MoO₄ groups"}, {"frequency_cm-1": 88, "symmetry": "A1", "relative_intensity": null, "raman_active": true, "kinetic_energy": "La 39%, Mo 35%, O 25%", "motion": "shifts MoO₄ groups"}, {"frequency_cm-1": 103, "symmetry": "E (⊥ c)", "relative_intensity": 0, "raman_active": true, "kinetic_energy": "O 53%, Mo 44%", "motion": "shifts MoO₄ groups"}, {"frequency_cm-1": 103, "symmetry": "B1", "relative_intensity": null, "raman_active": true, "kinetic_energy": "O 77%, Mo 18%", "motion": "turns MoO₄ groups"}, {"frequency_cm-1": 110, "symmetry": "B2 (∥ c)", "relative_intensity": 0, "raman_active": true, "kinetic_energy": "La 62%, O 29%"}, {"frequency_cm-1": 113, "symmetry": "E (⊥ c)", "relative_intensity": 0, "raman_active": true, "kinetic_energy": "O 73%, La 17%", "motion": "turns MoO₄ groups"}, {"frequency_cm-1": 116, "symmetry": "A1", "relative_intensity": null, "raman_active": true, "kinetic_energy": "Mo 55%, O 37%", "motion": "shifts MoO₄ groups"}, {"frequency_cm-1": 123, "symmetry": "E (⊥ c)", "relative_intensity": 1, "raman_active": true, "kinetic_energy": "O 68%, La 21%", "motion": "turns MoO₄ groups"}, {"frequency_cm-1": 130, "symmetry": "E (⊥ c)", "relative_intensity": 9, "raman_active": true, "kinetic_energy": "O 55%, La 24%, Mo 21%"}, {"frequency_cm-1": 137, "symmetry": "A1", "relative_intensity": null, "raman_active": true, "kinetic_energy": "La 48%, O 47%"}, {"frequency_cm-1": 141, "symmetry": "E (⊥ c)", "relative_intensity": 0, "raman_active": true, "kinetic_energy": "O 68%, La 21%", "motion": "turns MoO₄ groups"}, {"frequency_cm-1": 141, "symmetry": "A2", "relative_intensity": null, "raman_active": false, "kinetic_energy": "O 82%", "motion": "turns MoO₄ groups"}, {"frequency_cm-1": 146, "symmetry": "B2 (∥ c)", "relative_intensity": 3, "raman_active": true, "kinetic_energy": "Mo 51%, O 30%, La 19%", "motion": "shifts MoO₄ groups"}, {"frequency_cm-1": 148, "symmetry": "A1", "relative_intensity": null, "raman_active": true, "kinetic_energy": "La 50%, O 33%, Mo 17%"}, {"frequency_cm-1": 152, "symmetry": "B1", "relative_intensity": null, "raman_active": true, "kinetic_energy": "O 61%, Mo 30%"}, {"frequency_cm-1": 166, "symmetry": "E (⊥ c)", "relative_intensity": 10, "raman_active": true, "kinetic_energy": "O 49%, La 38%"}, {"frequency_cm-1": 169, "symmetry": "B2 (∥ c)", "relative_intensity": 5, "raman_active": true, "kinetic_energy": "La 39%, O 33%, Mo 27%"}, {"frequency_cm-1": 172, "symmetry": "A1", "relative_intensity": null, "raman_active": true, "kinetic_energy": "O 65%, La 28%", "motion": "turns MoO₄ groups"}, {"frequency_cm-1": 179, "symmetry": "E (⊥ c)", "relative_intensity": 6, "raman_active": true, "kinetic_energy": "O 53%, La 38%"}, {"frequency_cm-1": 181, "symmetry": "B2 (∥ c)", "relative_intensity": 10, "raman_active": true, "kinetic_energy": "Mo 36%, La 35%, O 29%", "motion": "shifts MoO₄ groups"}, {"frequency_cm-1": 184, "symmetry": "B1", "relative_intensity": null, "raman_active": true, "kinetic_energy": "O 49%, La 33%, Mo 18%", "motion": "stretches La–O"}, {"frequency_cm-1": 186, "symmetry": "A2", "relative_intensity": null, "raman_active": false, "kinetic_energy": "O 47%, La 42%", "motion": "stretches La–O"}, {"frequency_cm-1": 198, "symmetry": "E (⊥ c)", "relative_intensity": 5, "raman_active": true, "kinetic_energy": "O 72%", "motion": "turns MoO₄ groups"}, {"frequency_cm-1": 199, "symmetry": "A1", "relative_intensity": null, "raman_active": true, "kinetic_energy": "O 76%, La 18%", "motion": "turns MoO₄ groups"}, {"frequency_cm-1": 281, "symmetry": "E (⊥ c)", "relative_intensity": 0, "raman_active": true, "kinetic_energy": "O 90%", "motion": "bends MoO₄ groups"}, {"frequency_cm-1": 284, "symmetry": "B1", "relative_intensity": null, "raman_active": true, "kinetic_energy": "O 86%", "motion": "bends MoO₄ groups"}, {"frequency_cm-1": 294, "symmetry": "E (⊥ c)", "relative_intensity": 0, "raman_active": true, "kinetic_energy": "O 87%", "motion": "bends MoO₄ groups"}, {"frequency_cm-1": 295, "symmetry": "A1", "relative_intensity": null, "raman_active": true, "kinetic_energy": "O 95%", "motion": "bends MoO₄ groups"}, {"frequency_cm-1": 299, "symmetry": "B1", "relative_intensity": null, "raman_active": true, "kinetic_energy": "O 89%", "motion": "bends MoO₄ groups"}, {"frequency_cm-1": 305, "symmetry": "A2", "relative_intensity": null, "raman_active": false, "kinetic_energy": "O 99%", "motion": "bends MoO₄ groups"}, {"frequency_cm-1": 309, "symmetry": "B2 (∥ c)", "relative_intensity": 1, "raman_active": true, "kinetic_energy": "O 83%, Mo 17%", "motion": "bends MoO₄ groups"}, {"frequency_cm-1": 309, "symmetry": "E (⊥ c)", "relative_intensity": 0, "raman_active": true, "kinetic_energy": "O 79%, Mo 21%", "motion": "bends MoO₄ groups"}, {"frequency_cm-1": 315, "symmetry": "A1", "relative_intensity": null, "raman_active": true, "kinetic_energy": "O 88%", "motion": "bends MoO₄ groups"}, {"frequency_cm-1": 318, "symmetry": "B2 (∥ c)", "relative_intensity": 0, "raman_active": true, "kinetic_energy": "O 96%", "motion": "bends MoO₄ groups"}, {"frequency_cm-1": 318, "symmetry": "B1", "relative_intensity": null, "raman_active": true, "kinetic_energy": "O 97%", "motion": "bends MoO₄ groups"}, {"frequency_cm-1": 318, "symmetry": "E (⊥ c)", "relative_intensity": 0, "raman_active": true, "kinetic_energy": "O 93%", "motion": "bends MoO₄ groups"}, {"frequency_cm-1": 324, "symmetry": "B2 (∥ c)", "relative_intensity": 1, "raman_active": true, "kinetic_energy": "O 90%", "motion": "bends MoO₄ groups"}, {"frequency_cm-1": 326, "symmetry": "A2", "relative_intensity": null, "raman_active": false, "kinetic_energy": "O 98%", "motion": "bends MoO₄ groups"}, {"frequency_cm-1": 336, "symmetry": "E (⊥ c)", "relative_intensity": 0, "raman_active": true, "kinetic_energy": "O 84%, Mo 15%", "motion": "bends MoO₄ groups"}, {"frequency_cm-1": 340, "symmetry": "A1", "relative_intensity": null, "raman_active": true, "kinetic_energy": "O 85%", "motion": "bends MoO₄ groups"}, {"frequency_cm-1": 341, "symmetry": "E (⊥ c)", "relative_intensity": 0, "raman_active": true, "kinetic_energy": "O 85%", "motion": "bends MoO₄ groups"}, {"frequency_cm-1": 343, "symmetry": "B2 (∥ c)", "relative_intensity": 5, "raman_active": true, "kinetic_energy": "O 94%", "motion": "bends MoO₄ groups"}, {"frequency_cm-1": 350, "symmetry": "B2 (∥ c)", "relative_intensity": 0, "raman_active": true, "kinetic_energy": "O 82%, Mo 18%", "motion": "bends MoO₄ groups"}, {"frequency_cm-1": 351, "symmetry": "A1", "relative_intensity": null, "raman_active": true, "kinetic_energy": "O 91%", "motion": "bends MoO₄ groups"}, {"frequency_cm-1": 358, "symmetry": "B1", "relative_intensity": null, "raman_active": true, "kinetic_energy": "O 93%", "motion": "bends MoO₄ groups"}, {"frequency_cm-1": 363, "symmetry": "A2", "relative_intensity": null, "raman_active": false, "kinetic_energy": "O 89%", "motion": "bends MoO₄ groups"}, {"frequency_cm-1": 387, "symmetry": "E (⊥ c)", "relative_intensity": 9, "raman_active": true, "kinetic_energy": "O 85%", "motion": "bends MoO₄ groups"}, {"frequency_cm-1": 746, "symmetry": "E (⊥ c)", "relative_intensity": 31, "raman_active": true, "kinetic_energy": "O 77%, Mo 22%", "motion": "stretches Mo–O antisymmetrically"}, {"frequency_cm-1": 793, "symmetry": "A1", "relative_intensity": null, "raman_active": true, "kinetic_energy": "O 80%, Mo 20%", "motion": "stretches Mo–O antisymmetrically"}, {"frequency_cm-1": 797, "symmetry": "B1", "relative_intensity": null, "raman_active": true, "kinetic_energy": "O 78%, Mo 22%", "motion": "stretches Mo–O antisymmetrically"}, {"frequency_cm-1": 801, "symmetry": "B2 (∥ c)", "relative_intensity": 17, "raman_active": true, "kinetic_energy": "O 79%, Mo 21%", "motion": "stretches Mo–O antisymmetrically"}, {"frequency_cm-1": 809, "symmetry": "E (⊥ c)", "relative_intensity": 81, "raman_active": true, "kinetic_energy": "O 78%, Mo 22%", "motion": "stretches Mo–O antisymmetrically"}, {"frequency_cm-1": 829, "symmetry": "E (⊥ c)", "relative_intensity": 35, "raman_active": true, "kinetic_energy": "O 78%, Mo 21%", "motion": "stretches Mo–O antisymmetrically"}, {"frequency_cm-1": 833, "symmetry": "B2 (∥ c)", "relative_intensity": 100, "raman_active": true, "kinetic_energy": "O 79%, Mo 21%", "motion": "stretches Mo–O antisymmetrically"}, {"frequency_cm-1": 834, "symmetry": "E (⊥ c)", "relative_intensity": 3, "raman_active": true, "kinetic_energy": "O 78%, Mo 22%", "motion": "stretches Mo–O antisymmetrically"}, {"frequency_cm-1": 844, "symmetry": "A1", "relative_intensity": null, "raman_active": true, "kinetic_energy": "O 78%, Mo 22%", "motion": "stretches Mo–O antisymmetrically"}, {"frequency_cm-1": 844, "symmetry": "B1", "relative_intensity": null, "raman_active": true, "kinetic_energy": "O 78%, Mo 22%", "motion": "stretches Mo–O antisymmetrically"}, {"frequency_cm-1": 846, "symmetry": "A2", "relative_intensity": null, "raman_active": false, "kinetic_energy": "O 78%, Mo 22%", "motion": "stretches Mo–O antisymmetrically"}, {"frequency_cm-1": 916, "symmetry": "E (⊥ c)", "relative_intensity": 24, "raman_active": true, "kinetic_energy": "O 84%, Mo 16%", "motion": "stretches Mo–O antisymmetrically"}, {"frequency_cm-1": 948, "symmetry": "B2 (∥ c)", "relative_intensity": 0, "raman_active": true, "kinetic_energy": "O 99%", "motion": "stretches Mo–O symmetrically"}, {"frequency_cm-1": 951, "symmetry": "E (⊥ c)", "relative_intensity": 10, "raman_active": true, "kinetic_energy": "O 98%", "motion": "stretches Mo–O symmetrically"}, {"frequency_cm-1": 951, "symmetry": "A2", "relative_intensity": null, "raman_active": false, "kinetic_energy": "O 100%", "motion": "stretches Mo–O symmetrically"}, {"frequency_cm-1": 953, "symmetry": "A1", "relative_intensity": null, "raman_active": true, "kinetic_energy": "O 99%", "motion": "stretches Mo–O symmetrically"}, {"frequency_cm-1": 963, "symmetry": "A1", "relative_intensity": null, "raman_active": true, "kinetic_energy": "O 100%", "motion": "stretches Mo–O symmetrically"}, {"frequency_cm-1": 976, "symmetry": "B2 (∥ c)", "relative_intensity": 1, "raman_active": true, "kinetic_energy": "O 84%, Mo 16%", "motion": "stretches Mo–O antisymmetrically"}]}, "structure": {"cell": {"a": 7.67, "c": 10.978}, "sites": [["La", "4e", 0.1911, 0.6911, 0.262], ["Mo", "2a", 0, 0, 0], ["Mo", "4e", 0.2101, 0.7101, 0.6447], ["O", "4e", 0.1984, 0.6984, 0.4854], ["O", "4e", 0.3701, 0.8701, 0.6887], ["O", "8f", 0.0065, 0.7739, 0.7025], ["O", "8f", 0.0419, 0.8174, 0.0931]], "relaxed_in": "r²SCAN", "starting_structure": "a guess, made by putting other elements into another crystal's structure, and relaxing or resizing it with learned potentials"}, "ground_state": {"method": "r²SCAN", "program": "dft", "energy_above_hull_meV_per_atom": 16, "magnetic_order": "none"}, "notes_on_the_results": {"notes": ["The second strongest line, at 809 cm⁻¹, is 81% as strong as the strongest, so a small error could make them change places.", "The Born charges, as means over directions and each element's atoms, are 5.16 for La, 3.98 for Mo and −1.86 for O. A line's dipole needn't follow from the mean Born charges, since their principal values run from −4.36 to −0.57 for O.", "The remaining notes are on the crystal's structure and ground state.", "The crystal lies 16 meV per atom above another structure of this formula, in space group C2/c."]}, "run_times": {"this_property": ["r²SCAN DFPT Γ-point phonons, permittivity and Born charges with their ground state (34 atoms, 3×3×3 k-mesh, further k-points of its own for the field's response): 6.5 min on 16 vCPUs (AMD EPYC)."]}}